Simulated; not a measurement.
{"series": "Adsorption of compounds of Ru on chlorinated rutile TiO₂(110), with 2.6 terminal Cl and 2.6 bridging Cl per nm²", "what_changes": "the ligands", "about": "These values are gathered from the members' own records, and the series may have further members that aren't given here. A pair of members is compared in the methods that have both. The methods disagree on it if two put it in opposite orders, each by more than any stated margin, and it's otherwise too close to tell if one is within that margin. Signs are counted likewise. A percentage is null where the mean size is within the margin. Agreement between methods doesn't show that they're right.", "quantities": [{"quantity": "adsorption energy, in eV", "methods_and_checks": ["Plane-wave PAW DFT, with one adsorbate in a periodic slab's cell. A learned potential proposed the poses, r²SCAN+rVV10 relaxed the best, and the other functionals took its lowest structure, which they relaxed again on metals and left as it was elsewhere, so another form may be lower in them. Each value is for the lowest structure found in which the adsorbate stays whole, counted from the clean slab and the free adsorbate, and is negative for binding. A member that reacted in every start, or in effect in its lowest structure, is missing. Reactions weren't searched for and no barrier was calculated, so a member with no remark on a lower product may be only metastable too. Members can also differ in their cell, as each one's coverage shows, and unlike surfaces in their slab's thickness and in how fully they're ended."], "members": [{"member": "RuO4", "note": "0.9 per nm²; O bonded to the surface's Ti at 2.28 Å; its class is unchecked against measurements", "r²SCAN+rVV10": -1.19, "rev-vdW-DF2": -0.89, "RPBE-D3": -0.94, "HSE06-D3": -1.15, "ωB97M-V": -1.07}, {"member": "RuCp2", "note": "0.9 per nm²; C partly bonded to the surface's Ti at 2.81 Å; its class is unchecked against measurements; its own record has a doubt", "r²SCAN+rVV10": -0.94, "rev-vdW-DF2": -0.79, "RPBE-D3": -0.83, "HSE06-D3": -1.06}, {"member": "Ru(EtCp)2", "note": "0.9 per nm²; no bond to the surface; its class is unchecked against measurements; its own record has a doubt", "r²SCAN+rVV10": -1.14, "rev-vdW-DF2": -1.03, "RPBE-D3": -1.14, "HSE06-D3": -1.19}], "agreement": {"margin": 0.05, "all methods": {"on_each_member's_sign": {"agree": 3, "disagree": 0}, "on_each_pair's_order": {"agree": 2, "disagree": 0, "too_close_to_tell": 1}}, "rev-vdW-DF2 against r²SCAN+rVV10": {"on_each_member's_sign": {"agree": 3, "disagree": 0}, "on_each_pair's_order": {"agree": 2, "disagree": 0, "too_close_to_tell": 1}, "mean_difference": 0.187, "mean_absolute_difference_as_percent_of_the_mean_size": 17.1, "mean_absolute_difference_in_changes_between_members_as_percent_of_their_mean_size": 76.0}, "RPBE-D3 against r²SCAN+rVV10": {"on_each_member's_sign": {"agree": 3, "disagree": 0}, "on_each_pair's_order": {"agree": 2, "disagree": 0, "too_close_to_tell": 1}, "mean_difference": 0.12, "mean_absolute_difference_as_percent_of_the_mean_size": 11.0, "mean_absolute_difference_in_changes_between_members_as_percent_of_their_mean_size": 100.0}, "HSE06-D3 against r²SCAN+rVV10": {"on_each_member's_sign": {"agree": 3, "disagree": 0}, "on_each_pair's_order": {"agree": 2, "disagree": 0, "too_close_to_tell": 1}, "mean_difference": -0.0433, "mean_absolute_difference_as_percent_of_the_mean_size": 6.4, "mean_absolute_difference_in_changes_between_members_as_percent_of_their_mean_size": 64.0}}}]}